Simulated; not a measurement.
{"series": "The (110) films of CoSi2 (fluorite), with H on the upper face", "what_changes": "the thickness", "about": "These values are gathered from the members' own records, and the series may have further members that aren't given here. A pair of members is compared in the methods that have both. The methods disagree on it if two put it in opposite orders, each by more than any stated margin, and it's otherwise too close to tell if one is within that margin. Signs are counted likewise. A percentage is null where the mean size is within the margin. Agreement between methods doesn't show that they're right.", "quantities": [{"quantity": "the ballistic conductance per area along [1-10], in 1/(fΩ m²)", "methods_and_checks": ["Plane-wave DFT in VASP, for perfect, free-standing cuts through the crystal, relaxed in r²SCAN, and scaled to each other method's lattice. The cover has one atom in each repeat of the bare film, or 5.0 per nm². It's perfectly ordered, so it changes the bands but scatters nothing. Its atoms lie 3.8 Å apart, in rows that are 5.3 Å apart and run at 0° to [1-10] and 90° to [001]. Sizes are nominal. The ballistic conductance counts the open channels at 300 K, and isn't a resistivity. It hasn't been checked against measurements."], "members": [{"member": "0.75 nm, of Co4HSi8", "r²SCAN": 0.686, "PBEsol": 0.686, "RPBE": 0.665}, {"member": "1.13 nm, of Co6HSi12", "r²SCAN": 0.677, "PBEsol": 0.678, "RPBE": 0.656}], "agreement": {"margin": 0.02, "all methods": {"on_each_member's_sign": {"agree": 2, "disagree": 0}, "on_each_pair's_order": {"agree": 0, "disagree": 0, "too_close_to_tell": 1}}, "PBEsol against r²SCAN": {"on_each_member's_sign": {"agree": 2, "disagree": 0}, "on_each_pair's_order": {"agree": 0, "disagree": 0, "too_close_to_tell": 1}, "mean_difference": 0.0005, "mean_absolute_difference_as_percent_of_the_mean_size": 0.1, "mean_absolute_difference_in_changes_between_members_as_percent_of_their_mean_size": null}, "RPBE against r²SCAN": {"on_each_member's_sign": {"agree": 2, "disagree": 0}, "on_each_pair's_order": {"agree": 0, "disagree": 0, "too_close_to_tell": 1}, "mean_difference": -0.021, "mean_absolute_difference_as_percent_of_the_mean_size": 3.1, "mean_absolute_difference_in_changes_between_members_as_percent_of_their_mean_size": null}}}, {"quantity": "the ballistic conductance per area along [001], in 1/(fΩ m²)", "methods_and_checks": ["Plane-wave DFT in VASP, for perfect, free-standing cuts through the crystal, relaxed in r²SCAN, and scaled to each other method's lattice. The cover has one atom in each repeat of the bare film, or 5.0 per nm². It's perfectly ordered, so it changes the bands but scatters nothing. Its atoms lie 3.8 Å apart, in rows that are 5.3 Å apart and run at 0° to [1-10] and 90° to [001]. Sizes are nominal. The ballistic conductance counts the open channels at 300 K, and isn't a resistivity. It hasn't been checked against measurements."], "members": [{"member": "0.75 nm, of Co4HSi8", "r²SCAN": 0.484, "PBEsol": 0.496, "RPBE": 0.483}, {"member": "1.13 nm, of Co6HSi12", "r²SCAN": 0.377, "PBEsol": 0.392, "RPBE": 0.374}], "agreement": {"margin": 0.02, "all methods": {"on_each_member's_sign": {"agree": 2, "disagree": 0}, "on_each_pair's_order": {"agree": 1, "disagree": 0}}, "PBEsol against r²SCAN": {"on_each_member's_sign": {"agree": 2, "disagree": 0}, "on_each_pair's_order": {"agree": 1, "disagree": 0}, "mean_difference": 0.0135, "mean_absolute_difference_as_percent_of_the_mean_size": 3.1, "mean_absolute_difference_in_changes_between_members_as_percent_of_their_mean_size": 2.8}, "RPBE against r²SCAN": {"on_each_member's_sign": {"agree": 2, "disagree": 0}, "on_each_pair's_order": {"agree": 1, "disagree": 0}, "mean_difference": -0.002, "mean_absolute_difference_as_percent_of_the_mean_size": 0.5, "mean_absolute_difference_in_changes_between_members_as_percent_of_their_mean_size": 1.9}}}, {"quantity": "the adsorption energy over half a molecule, in eV", "methods_and_checks": ["Plane-wave DFT in VASP, for perfect, free-standing cuts through the crystal, relaxed in r²SCAN, and scaled to each other method's lattice. The cover has one atom in each repeat of the bare film, or 5.0 per nm². It's perfectly ordered, so it changes the bands but scatters nothing. Its atoms lie 3.8 Å apart, in rows that are 5.3 Å apart and run at 0° to [1-10] and 90° to [001]. Sizes are nominal. The ballistic conductance counts the open channels at 300 K, and isn't a resistivity. It hasn't been checked against measurements."], "members": [{"member": "0.75 nm, of Co4HSi8", "r²SCAN": -0.38, "PBEsol": -0.44, "RPBE": -0.17}, {"member": "1.13 nm, of Co6HSi12", "r²SCAN": -0.32, "PBEsol": -0.38, "RPBE": -0.11}], "agreement": {"margin": 0.03, "all methods": {"on_each_member's_sign": {"agree": 2, "disagree": 0}, "on_each_pair's_order": {"agree": 1, "disagree": 0}}, "PBEsol against r²SCAN": {"on_each_member's_sign": {"agree": 2, "disagree": 0}, "on_each_pair's_order": {"agree": 1, "disagree": 0}, "mean_difference": -0.06, "mean_absolute_difference_as_percent_of_the_mean_size": 17.1, "mean_absolute_difference_in_changes_between_members_as_percent_of_their_mean_size": 0.0}, "RPBE against r²SCAN": {"on_each_member's_sign": {"agree": 2, "disagree": 0}, "on_each_pair's_order": {"agree": 1, "disagree": 0}, "mean_difference": 0.21, "mean_absolute_difference_as_percent_of_the_mean_size": 60.0, "mean_absolute_difference_in_changes_between_members_as_percent_of_their_mean_size": 0.0}}}]}